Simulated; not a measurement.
{"formula": "SrCaZnAs2", "space_group": "Cmc2_1", "property": "surface energy and band edges", "of": {"face": "(0 2 1)", "terminations": ["SrAs, with Ca at 0.23 Å beneath it as cut", "As, with Ca at 0.16 Å beneath it as cut"]}, "method": {"name": "r²SCAN+rVV10 on a slab", "program": "dft"}, "notes": ["The cut breaks 6.5 Ca–As (2.89 to 2.99 Å), 4.3 Sr–As (3.10 Å) and 2.2 Zn–As (2.68 Å) bonds per nm², besides 4.3 Sr–As (3.95 Å) contacts, for the two new faces together.", "The slab's two sides differ, so its energy and stress are their means, and any pair of numbers is in the order of the terminations.", "The slab is bare and stoichiometric. A learned potential (PET-OMat) chose its cut."], "caution": "Some of these results are doubtful; see the notes after them.", "structure": {"cell": {"a": 4.261, "b": 16.57, "c": 6.993}, "sites": [["Sr", "4a", 0, 0.2024, 0], ["Ca", "4a", 0, 0.025, 0.3083], ["Zn", "4a", 0, 0.408, 0.1511], ["As", "4a", 0, 0.1641, 0.5573], ["As", "4a", 0, 0.44, 0.5195]], "relaxed_in": "r²SCAN+rVV10", "starting_structure": "a guess, made by putting other elements into another crystal's structure, and relaxing or resizing it with learned potentials", "slab": {"atoms": 40, "thickness_A": 21.4, "surface_cell": {"a": 4.26, "b": 11.05, "gamma": 101.1}}}, "values": {"mean_surface_energy_J_per_m2": null, "ionisation_energy_eV": null, "electron_affinity_eV": null}, "ground_state": {"method": "r²SCAN+rVV10", "program": "dft", "energy_above_hull_meV_per_atom": 0, "magnetic_order": "none"}, "notes_on_the_results": {"notes": ["As cut, the slab has an electric field inside, from a polar cut or from charge that passes between its sides, and it wasn't relaxed. Another termination of this face needn't have one. Such a field tilts a slab's levels, and makes its energy depend on its thickness. So its figures are unreliable, and none is given as a value.", "The remaining notes are on the crystal's structure and ground state.", "At its size, the gap in r²SCAN+rVV10 is typically 20 to 40% too narrow, by our tests, and can be under half the real one."], "on_the_method": {"known_error": "None applies, since it gives no value."}}, "run_times": {"this_property": ["The learned potential PET-OMat, first guess at the structure, which DFT may not use (10 atoms): 10 s on 4 vCPUs (Intel Xeon).", "The learned potential PET-OMat, screening and relaxations of candidate slabs, 4 runs (at most 128 atoms): from 42 s (1 face) to 3.8 min (13 faces) on 16 vCPUs, summing to 6.6 min.", "r²SCAN+rVV10 single point, 16 runs: from 9 s (20 atoms, 36 k-points) to 6.5 min (60 atoms, 49 k-points, cell with vacuum) on 16 vCPUs, summing to 26 min.", "r²SCAN+rVV10 single point, 4 runs: from 10 s (10 atoms, 50 k-points) to 81 s (20 atoms, 12 k-points, cell with vacuum) on 4 vCPUs, summing to 2.9 min.", "r²SCAN+rVV10 relaxation in a fixed cell, 4 runs (cell with vacuum): from 19 s (20 atoms, 12 k-points, 4 steps) to 3.0 min (80 atoms, 8 k-points, 5 steps) on 16 vCPUs (Intel Xeon), summing to 5.1 min.", "r²SCAN+rVV10 single point with band energies, 2 runs (cell with vacuum): 66 s (30 atoms, 35 k-points, bands at 26 k-points) and 2.8 min (80 atoms, 10 k-points, bands at 14 k-points) on 16 vCPUs.", "r²SCAN+rVV10 single point with band energies, 2 runs (10 atoms, bands at 1 k-point): 17 s (36 k-points) and 26 s (80 k-points) on 4 vCPUs (Intel Xeon).", "HSE06 single point with band energies (10 atoms, 80 k-points, bands at 2 k-points): 47 s on 16 vCPUs (AMD EPYC).", "HSE06 single point, 2 runs (cell with vacuum): 30 s (20 atoms, 12 k-points) and 3.7 min (50 atoms, 3 k-points) on 16 vCPUs.", "Together these used 13 vCPU-hours.", "These runs were for 5 cuts of its faces together."]}}